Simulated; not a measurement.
{"material": "P-3m1 SrZn₂P₂(10-11) on P-4m2 AlInP₂(001) [zincblende (100)]", "family": "junctions of semiconductors and insulators", "design": {"substrate": "AlInP2", "film": "SrZn2P2", "fit": 1}, "method": "One abrupt interface between two stoichiometric slabs in vacuum, at 0 K, with the film strained to the substrate. Indices are on the axes of each space group's standard setting. Each crystal was relaxed beforehand in r²SCAN+rVV10 in VASP. The learned potential PET-MAD ranked its faces and endings, and with D3 chose the arrangement, and but for magnetic metals and some other magnets set the film's thinning and inner displacements and each slab's far face, which DFT holds as they are. r²SCAN+rVV10 in our DFT code (PAW, 480 eV, dipole correction) relaxed up to 6 Å on each side of the interface, and the same atoms of each slab alone, for up to three pairs of endings. The values are those of the pair with the highest work of separation less the cost of its two cuts, which is the potential's less what the bare slabs gain in DFT. Band edges are those of the unstrained bulk crystals in HSE06, plus any spin–orbit shift from r²SCAN in VASP, lined up by the atoms' potentials in each slab's middle, and followed to the interface along any field there.", "check_against_measurements": {"summary": "The valence offsets were compared with published measurements on 103 pairs, whatever face was measured, and the conduction offsets on 40, many of them derived from measured gaps. They were 0.91 and 0.93 eV off (root mean square). Half of the valence offsets were within 0.38 eV, but 19 missed by over 1 eV, and the worst by 3.9 eV. Sorted afterwards, those with a face that is said to be made neutral by a partly filled plane, or with a warning of a field, did no better than predicting no change, and those with a gap of over 6 eV were about 1.2 eV off. The work and the dipole are unchecked. About a fifth of the library was added after this comparison: most of its magnets, ordered alloys and semimetals, every crystal of over 24 atoms, and those with Pr, Nd or a noble gas.", "properties": {"valence offset": {"bar": "missed, with a mean error in a change of 0.92 eV, against a bar of 0.35 and 1.76 for predicting no change", "least_change_taken_as_resolved": "0.95 eV"}, "conduction offset": {"bar": "missed, with a mean error in a change of 0.70 eV, against a bar of 0.35 and 1.42 for predicting no change", "least_change_taken_as_resolved": "0.95 eV"}}}, "warnings": ["Under this face, AlInP₂'s ordered cell has planes with unlike shares of In and Al, where a random alloy's are alike. So its bare levels and the values belong to this ordering and ending, and needn't be the alloy's.", "AlInP₂ is a small ordered cell, which stands for a crystal whose mixed atoms are usually disordered. Its gap and band edges may differ from a random one's by a few tenths of an eV.", "Nothing tests how far the two crystals would react in time, or whether this interface could be grown. Other faces, endings or oxygen contents can give very different values."], "caution": "Some of these results are doubtful; see the notes after them.", "substrate": {"formula": "AlInP2", "space_group": "P-4m2", "lattice_lengths_A": [4.0, 4.0, 5.688], "face": "(001)", "cells_in_the_ending": 2, "outer_planes_before_relaxing": "In, P₂ at 1.5 Å, Al₂ at 2.8 Å", "on_the_relaxed_bare_face": "each element's outermost atom lies at a depth of 0.0 Å for In, 0.3 Å for P and 1.7 Å for Al", "hse06_gap_eV": 2.19, "r2scan_rvv10_gap_without_spin_orbit_coupling_eV": 1.84, "spin_orbit_coupling_included": true, "bare_ionisation_energy_eV": 5.24, "bare_electron_affinity_eV": 3.05}, "film": {"formula": "SrZn2P2", "space_group": "P-3m1", "lattice_lengths_A": [4.068, 4.068, 7.079], "face": "(10-11)", "cells_in_the_ending": 1, "outer_planes_before_relaxing": "Zn, SrP at 0.8 Å, P at 1.1 Å, Zn at 1.9 Å", "on_the_relaxed_bare_face": "each element's outermost atom lies at a depth of 0.0 Å for Zn, 0.1 Å for P and 0.3 Å for Sr", "note": "The lattice lengths are the unstrained crystal's, and the bare levels the strained film's.", "hse06_gap_eV": 1.45, "r2scan_rvv10_gap_without_spin_orbit_coupling_eV": 1.05, "spin_orbit_coupling_included": true, "bare_ionisation_energy_eV": 4.0, "bare_electron_affinity_eV": 2.55}, "fit": "4 cells of SrZn₂P₂(10-11) on 8 of AlInP₂(001), with [1-210] along [010], in 128.0 Å² and 268 atoms; the film is strained by +1.2% and −1.7% in the plane and +0.2% along its normal", "values": {"valence_offset_eV": 0.6, "conduction_offset_eV": -0.14, "work_of_separation_J_per_m2": 0.92, "shortest_distance_across_A": 2.47, "interface_dipole_eV": -0.64, "alignment": "between types I and II, as the two conduction edges are nearly level"}, "standard_errors": {}, "definitions": {"valence_offset_eV": "The film's valence edge less the substrate's.", "conduction_offset_eV": "The film's conduction edge less the substrate's.", "work_of_separation_J_per_m2": "The energy to part the interface into two relaxed slabs, with the film still strained.", "shortest_distance_across_A": "The shortest distance between an atom of the substrate and one of the film.", "interface_dipole_eV": "How far joining raises the film's levels against the substrate's, from where a common vacuum level puts them."}, "search": ["the learned potential PET-MAD, with D3's dispersion, relaxed 32 placings, and has a work of separation of 0.99 J/m² for this one", "AlInP₂(001) is made neutral by a partly filled outer plane, and ends, before relaxing and in 2 cells of its face, in In, P₂ at 1.5 Å, Al₂ at 2.8 Å", "SrZn₂P₂ ends, before relaxing and in one cell of its face, in Zn, SrP at 0.8 Å, P at 1.1 Å, Zn at 1.9 Å", "AlInP₂'s indices are on its ordered cell's axes, and its (001) is the (100) face of its parent zincblende"], "other_endings": [], "bonding": "shortest distance across 2.47 Å (Zn–P, the film's atom first); contacts within 1.17 times their covalent radii and 0.7 Å of both atoms' shortest: Zn–P 3.1 per nm² at 2.47–2.54 Å, P–In 3.1 per nm² at 2.59–2.64 Å, Zn–In 3.1 per nm² at 2.87–3.01 Å, Sr–P 3.1 per nm² at 3.20–3.22 Å", "structure": {"cell_A": [[0.0, 7.999, 0.0], [-15.998, 0.0, 0.0], [0.0, 0.0, 56.0]], "symbols": "In P P Al Al P P In In P P Al Al P P In In P P Al Al P P In In P P Al Al P P In In P P Al Al P P In In P P Al Al P P In In P P Al Al P P In In P P Al Al P P In In P P Al Al P P In In P P Al Al P P In In P P Al Al P P In In P P Al Al P P In In P P Al Al P P In In P P Al Al P P In In P P Al Al P P In In P P Al Al P P In Zn P Sr P Zn Zn P Sr P Zn Zn P Sr P Zn Zn P Sr P Zn Zn P Sr P Zn Zn P Sr P Zn Zn P Sr P Zn Zn P Sr P Zn Zn P Sr P Zn Zn P Sr P Zn Zn P Sr P Zn Zn P Sr P Zn Zn P Sr P Zn Zn P Sr P Zn Zn P Sr P Zn Zn P Sr P Zn Zn P Sr P Zn Zn P Sr P Zn Zn P Sr P Zn Zn P Sr P Zn Zn P Sr P Zn Zn P Sr P Zn Zn P Sr P Zn Zn P Sr P Zn Zn P Sr P Zn Zn P Sr P Zn Zn P Sr P Zn Zn P Sr P Zn", "substrate_atoms": 128, "positions_from_the_learned_potential_A": [[-8.0, 0.01, 6.71], [-8.0, 5.65, 7.01], [-8.0, 2.36, 7.01], [-6.0, 2.0, 8.37], [-6.0, 6.0, 8.37], [-5.98, 4.0, 9.69], [-10.01, 4.0, 9.69], [-8.0, 0.0, 11.24], [-8.0, 4.0, 11.24], [-8.0, 6.0, 12.78], [-8.0, 2.0, 12.78], [-6.0, 2.0, 14.08], [-6.0, 6.0, 14.08], [-6.0, 4.0, 15.37], [-10.0, 4.0, 15.37], [-8.0, 0.0, 16.92], [-8.0, 4.0, 16.92], [-8.0, 6.0, 18.47], [-8.0, 2.0, 18.47], [-6.0, 2.0, 19.77], [-6.0, 6.0, 19.77], [-6.0, 4.0, 21.06], [-10.0, 4.0, 21.06], [-8.0, 0.08, 22.63], [-8.0, 4.06, 22.59], [-8.01, 6.05, 24.15], [-7.97, 2.11, 24.18], [-5.92, 2.0, 25.49], [-6.04, 6.02, 25.48], [-5.69, 4.04, 26.83], [-10.36, 4.2, 26.76], [-8.04, 3.72, 27.34], [-12.0, 4.01, 6.71], [-12.0, 1.65, 7.01], [-12.0, 6.36, 7.01], [-10.0, 6.0, 8.37], [-10.0, 2.0, 8.37], [-9.98, 8.0, 9.69], [-14.01, 0.0, 9.69], [-12.0, 4.0, 11.24], [-12.0, 0.0, 11.24], [-12.0, 2.0, 12.78], [-12.0, 6.0, 12.78], [-10.0, 6.0, 14.08], [-10.0, 2.0, 14.08], [-10.0, 0.0, 15.37], [-14.0, 0.0, 15.37], [-12.0, 4.0, 16.92], [-12.0, 0.0, 16.92], [-12.0, 2.0, 18.47], [-12.0, 6.0, 18.47], [-10.0, 6.0, 19.77], [-10.0, 2.0, 19.77], [-10.0, 0.0, 21.06], [-14.0, 0.0, 21.06], [-12.0, 4.07, 22.62], [-12.0, 0.07, 22.58], [-12.05, 2.05, 24.14], [-11.97, 6.11, 24.14], [-9.99, 6.15, 25.47], [-10.05, 2.16, 25.4], [-9.74, 0.23, 26.74], [-14.27, 7.97, 26.83], [-12.01, 0.38, 27.65], [-0.0, 0.01, 6.71], [-0.0, 5.65, 7.01], [-0.0, 2.36, 7.01], [-14.0, 2.0, 8.37], [-14.0, 6.0, 8.37], [-13.98, 4.0, 9.69], [-2.02, 4.0, 9.69], [0.0, 0.0, 11.24], [0.0, 4.0, 11.24], [-0.0, 6.0, 12.78], [0.0, 2.0, 12.78], [-14.0, 2.0, 14.08], [-14.0, 6.0, 14.08], [-14.0, 4.0, 15.37], [-2.0, 4.0, 15.37], [0.0, 0.0, 16.92], [0.0, 4.0, 16.92], [-0.0, 6.0, 18.47], [0.0, 2.0, 18.47], [-14.0, 2.0, 19.77], [-14.0, 6.0, 19.77], [-14.0, 4.0, 21.06], [-2.0, 4.0, 21.06], [-16.0, 7.92, 22.63], [-16.0, 3.94, 22.59], [-15.97, 5.89, 24.19], [-0.01, 1.95, 24.15], [-14.05, 1.99, 25.48], [-13.92, 6.0, 25.49], [-13.69, 3.96, 26.83], [-2.36, 3.81, 26.75], [-0.04, 4.28, 27.35], [-4.0, 4.01, 6.71], [-4.0, 1.65, 7.01], [-4.0, 6.36, 7.01], [-2.0, 6.0, 8.37], [-2.0, 2.0, 8.37], [-1.98, 8.0, 9.69], [-6.02, 0.0, 9.69], [-4.0, 4.0, 11.24], [-4.0, 0.0, 11.24], [-4.0, 2.0, 12.78], [-4.0, 6.0, 12.78], [-2.0, 6.0, 14.08], [-2.0, 2.0, 14.08], [-2.0, 0.0, 15.37], [-6.0, 0.0, 15.37], [-4.0, 4.0, 16.92], [-4.0, 0.0, 16.92], [-4.0, 2.0, 18.47], [-4.0, 6.0, 18.47], [-2.0, 6.0, 19.77], [-2.0, 2.0, 19.77], [-2.0, 0.0, 21.06], [-6.0, 0.0, 21.06], [-4.0, 3.93, 22.62], [-4.0, 7.94, 22.58], [-3.97, 1.9, 24.15], [-4.05, 5.96, 24.14], [-2.05, 5.85, 25.4], [-1.99, 1.85, 25.47], [-1.74, 7.77, 26.75], [-6.28, 0.03, 26.83], [-4.01, 7.6, 27.65], [-1.1, 7.01, 49.29], [-2.29, 5.01, 49.12], [-4.55, 7.01, 48.97], [-14.82, 7.01, 48.76], [-15.87, 5.01, 47.86], [-2.7, 5.01, 46.69], [-3.88, 7.01, 45.96], [-14.17, 7.01, 45.74], [-0.47, 5.0, 45.54], [-1.64, 7.0, 44.83], [-4.33, 7.02, 43.55], [-5.48, 5.01, 42.79], [-15.78, 5.01, 42.61], [-2.07, 7.01, 42.43], [-3.23, 5.0, 41.67], [-5.92, 5.02, 40.39], [-15.07, 5.01, 39.63], [-1.37, 7.01, 39.45], [-3.66, 5.01, 39.27], [-4.82, 7.0, 38.51], [-15.5, 5.02, 37.23], [-0.66, 7.01, 36.47], [-2.95, 5.01, 36.29], [-5.25, 7.01, 36.11], [-14.4, 7.0, 35.35], [-1.09, 7.01, 34.07], [-2.25, 5.0, 33.3], [-4.56, 6.99, 33.13], [-14.86, 7.07, 32.93], [-15.97, 5.05, 32.24], [-2.79, 4.92, 30.92], [-3.83, 7.01, 30.16], [-14.26, 7.07, 29.88], [-0.53, 5.11, 29.83], [-1.41, 7.23, 29.13], [-9.1, 1.01, 49.29], [-10.29, 7.01, 49.12], [-12.55, 1.01, 48.97], [-6.83, 1.01, 48.76], [-7.87, 7.01, 47.86], [-10.7, 7.01, 46.69], [-11.88, 1.01, 45.96], [-6.17, 1.01, 45.74], [-8.47, 7.0, 45.54], [-9.64, 1.0, 44.83], [-12.33, 1.02, 43.55], [-13.48, 7.01, 42.79], [-7.78, 7.01, 42.61], [-10.07, 1.01, 42.43], [-11.23, 7.0, 41.67], [-13.92, 7.02, 40.39], [-7.07, 7.01, 39.63], [-9.37, 1.01, 39.45], [-11.66, 7.01, 39.27], [-12.82, 1.0, 38.51], [-7.51, 7.02, 37.23], [-8.66, 1.01, 36.47], [-10.95, 7.01, 36.29], [-13.25, 1.01, 36.11], [-6.4, 1.0, 35.35], [-9.09, 1.0, 34.07], [-10.28, 7.03, 33.4], [-12.56, 1.02, 33.13], [-6.86, 0.94, 32.94], [-8.04, 6.92, 32.23], [-10.7, 6.97, 31.03], [-11.83, 1.0, 30.16], [-6.26, 0.93, 29.88], [-8.49, 6.77, 29.88], [-9.41, 0.78, 29.13], [-1.1, 3.01, 49.29], [-2.29, 1.01, 49.12], [-4.55, 3.01, 48.97], [-14.82, 3.01, 48.76], [-15.87, 1.01, 47.86], [-2.7, 1.01, 46.69], [-3.88, 3.01, 45.96], [-14.17, 3.01, 45.74], [-0.47, 1.0, 45.54], [-1.64, 3.0, 44.83], [-4.33, 3.02, 43.55], [-5.48, 1.01, 42.79], [-15.78, 1.01, 42.61], [-2.07, 3.01, 42.43], [-3.23, 1.0, 41.67], [-5.92, 1.02, 40.39], [-15.07, 1.01, 39.63], [-1.37, 3.01, 39.45], [-3.66, 1.01, 39.27], [-4.82, 3.0, 38.51], [-15.5, 1.02, 37.23], [-0.66, 3.01, 36.47], [-2.95, 1.01, 36.29], [-5.25, 3.01, 36.11], [-14.4, 3.0, 35.35], [-1.1, 3.0, 34.07], [-2.28, 0.99, 33.4], [-4.56, 2.97, 33.17], [-14.83, 3.05, 32.95], [-0.04, 1.09, 32.23], [-2.7, 1.04, 31.03], [-3.98, 2.91, 30.27], [-14.09, 3.06, 29.86], [-0.49, 1.24, 29.88], [-1.94, 3.05, 29.13], [-9.1, 5.01, 49.29], [-10.29, 3.01, 49.12], [-12.55, 5.01, 48.97], [-6.83, 5.01, 48.76], [-7.87, 3.01, 47.86], [-10.7, 3.01, 46.69], [-11.88, 5.01, 45.96], [-6.17, 5.01, 45.74], [-8.47, 3.0, 45.54], [-9.64, 5.0, 44.83], [-12.33, 5.02, 43.55], [-13.48, 3.01, 42.79], [-7.78, 3.01, 42.61], [-10.07, 5.01, 42.43], [-11.23, 3.0, 41.67], [-13.92, 3.02, 40.39], [-7.07, 3.01, 39.63], [-9.37, 5.01, 39.45], [-11.66, 3.01, 39.27], [-12.82, 5.0, 38.51], [-7.51, 3.02, 37.23], [-8.66, 5.01, 36.47], [-10.95, 3.01, 36.29], [-13.25, 5.01, 36.11], [-6.4, 5.0, 35.35], [-9.1, 5.01, 34.07], [-10.25, 3.01, 33.3], [-12.56, 5.04, 33.17], [-6.83, 4.96, 32.95], [-7.97, 2.96, 32.24], [-10.79, 3.09, 30.92], [-11.98, 5.1, 30.26], [-6.09, 4.95, 29.86], [-8.53, 2.9, 29.83], [-9.93, 4.96, 29.13]], "relaxed_positions_A": [[-8.0, 0.01, 6.71], [-8.0, 5.65, 7.01], [-8.0, 2.36, 7.01], [-6.0, 2.0, 8.37], [-6.0, 6.0, 8.37], [-5.98, 4.0, 9.69], [-10.01, 4.0, 9.69], [-8.0, 0.0, 11.24], [-8.0, 4.0, 11.24], [-8.0, 6.0, 12.78], [-8.0, 2.0, 12.78], [-6.0, 2.0, 14.08], [-6.0, 6.0, 14.08], [-6.0, 4.0, 15.37], [-10.0, 4.0, 15.37], [-8.0, 0.0, 16.92], [-8.0, 4.0, 16.92], [-8.0, 6.0, 18.47], [-8.0, 2.0, 18.47], [-6.0, 2.0, 19.77], [-6.0, 6.0, 19.77], [-6.0, 4.0, 21.06], [-10.0, 4.0, 21.06], [-8.0, 0.09, 22.63], [-8.0, 4.06, 22.6], [-8.01, 6.06, 24.15], [-7.98, 2.1, 24.19], [-5.92, 2.01, 25.48], [-6.04, 6.03, 25.48], [-5.69, 4.05, 26.83], [-10.35, 4.18, 26.76], [-8.03, 3.71, 27.39], [-12.0, 4.01, 6.71], [-12.0, 1.65, 7.01], [-12.0, 6.36, 7.01], [-10.0, 6.0, 8.37], [-10.0, 2.0, 8.37], [-9.98, 8.0, 9.69], [-14.01, 0.0, 9.69], [-12.0, 4.0, 11.24], [-12.0, 0.0, 11.24], [-12.0, 2.0, 12.78], [-12.0, 6.0, 12.78], [-10.0, 6.0, 14.08], [-10.0, 2.0, 14.08], [-10.0, 0.0, 15.37], [-14.0, 0.0, 15.37], [-12.0, 4.0, 16.92], [-12.0, 0.0, 16.92], [-12.0, 2.0, 18.47], [-12.0, 6.0, 18.47], [-10.0, 6.0, 19.77], [-10.0, 2.0, 19.77], [-10.0, 0.0, 21.06], [-14.0, 0.0, 21.06], [-12.0, 4.07, 22.62], [-12.0, 0.06, 22.59], [-12.05, 2.04, 24.13], [-11.97, 6.09, 24.15], [-9.98, 6.15, 25.47], [-10.06, 2.16, 25.4], [-9.74, 0.24, 26.75], [-14.28, 7.95, 26.83], [-12.01, 0.38, 27.68], [-0.0, 0.01, 6.71], [-0.0, 5.65, 7.01], [-0.0, 2.36, 7.01], [-14.0, 2.0, 8.37], [-14.0, 6.0, 8.37], [-13.98, 4.0, 9.69], [-2.02, 4.0, 9.69], [0.0, 0.0, 11.24], [0.0, 4.0, 11.24], [0.0, 6.0, 12.78], [0.0, 2.0, 12.78], [-14.0, 2.0, 14.08], [-14.0, 6.0, 14.08], [-14.0, 4.0, 15.37], [-2.0, 4.0, 15.37], [0.0, 0.0, 16.92], [0.0, 4.0, 16.92], [0.0, 6.0, 18.47], [0.0, 2.0, 18.47], [-14.0, 2.0, 19.77], [-14.0, 6.0, 19.77], [-14.0, 4.0, 21.06], [-2.0, 4.0, 21.06], [-16.0, 7.92, 22.63], [-16.0, 3.94, 22.6], [-15.98, 5.9, 24.19], [-0.01, 1.94, 24.15], [-14.04, 1.97, 25.48], [-13.92, 5.99, 25.49], [-13.69, 3.95, 26.83], [-2.35, 3.82, 26.76], [-0.03, 4.29, 27.4], [-4.0, 4.01, 6.71], [-4.0, 1.65, 7.01], [-4.0, 6.36, 7.01], [-2.0, 6.0, 8.37], [-2.0, 2.0, 8.37], [-1.98, 8.0, 9.69], [-6.02, 0.0, 9.69], [-4.0, 4.0, 11.24], [-4.0, 0.0, 11.24], [-4.0, 2.0, 12.78], [-4.0, 6.0, 12.78], [-2.0, 6.0, 14.08], [-2.0, 2.0, 14.08], [-2.0, 0.0, 15.37], [-6.0, 0.0, 15.37], [-4.0, 4.0, 16.92], [-4.0, 0.0, 16.92], [-4.0, 2.0, 18.47], [-4.0, 6.0, 18.47], [-2.0, 6.0, 19.77], [-2.0, 2.0, 19.77], [-2.0, 0.0, 21.06], [-6.0, 0.0, 21.06], [-4.0, 3.94, 22.62], [-4.0, 7.94, 22.59], [-3.97, 1.91, 24.15], [-4.05, 5.96, 24.13], [-2.06, 5.84, 25.4], [-1.98, 1.85, 25.47], [-1.75, 7.77, 26.75], [-6.28, 0.05, 26.83], [-4.01, 7.62, 27.68], [-1.09, 7.01, 49.32], [-2.28, 5.01, 49.15], [-4.54, 7.01, 48.99], [-14.81, 7.01, 48.79], [-15.86, 5.01, 47.89], [-2.69, 5.0, 46.72], [-3.87, 7.01, 45.99], [-14.16, 7.01, 45.77], [-0.46, 5.0, 45.57], [-1.63, 7.0, 44.86], [-4.32, 7.02, 43.57], [-5.47, 5.01, 42.82], [-15.77, 5.01, 42.64], [-2.06, 7.01, 42.45], [-3.22, 5.0, 41.7], [-5.91, 5.02, 40.42], [-15.06, 5.01, 39.66], [-1.36, 7.01, 39.48], [-3.65, 5.01, 39.3], [-4.81, 7.0, 38.54], [-15.49, 5.02, 37.26], [-0.65, 7.01, 36.5], [-2.94, 5.01, 36.32], [-5.24, 7.01, 36.14], [-14.39, 7.0, 35.38], [-1.1, 7.01, 34.1], [-2.23, 5.0, 33.31], [-4.56, 6.99, 33.16], [-14.86, 7.07, 32.95], [-15.95, 5.05, 32.28], [-2.79, 4.91, 30.94], [-3.83, 7.0, 30.18], [-14.27, 7.09, 29.92], [-0.53, 5.11, 29.85], [-1.41, 7.22, 29.14], [-9.09, 1.01, 49.32], [-10.28, 7.01, 49.15], [-12.54, 1.01, 48.99], [-6.81, 1.01, 48.79], [-7.86, 7.01, 47.89], [-10.69, 7.0, 46.72], [-11.87, 1.01, 45.99], [-6.16, 1.01, 45.77], [-8.46, 7.0, 45.57], [-9.63, 1.0, 44.86], [-12.32, 1.02, 43.57], [-13.47, 7.01, 42.82], [-7.77, 7.01, 42.64], [-10.06, 1.01, 42.45], [-11.22, 7.0, 41.7], [-13.91, 7.02, 40.42], [-7.06, 7.01, 39.66], [-9.35, 1.01, 39.48], [-11.65, 7.01, 39.3], [-12.8, 1.0, 38.54], [-7.49, 7.02, 37.26], [-8.65, 1.01, 36.5], [-10.94, 7.01, 36.32], [-13.24, 1.01, 36.14], [-6.39, 1.0, 35.38], [-9.1, 1.0, 34.1], [-10.26, 7.03, 33.41], [-12.56, 1.02, 33.16], [-6.86, 0.94, 32.95], [-8.02, 6.91, 32.23], [-10.7, 6.97, 31.05], [-11.83, 1.0, 30.18], [-6.27, 0.92, 29.92], [-8.49, 6.77, 29.87], [-9.41, 0.79, 29.14], [-1.09, 3.01, 49.32], [-2.28, 1.01, 49.15], [-4.54, 3.01, 48.99], [-14.81, 3.01, 48.79], [-15.86, 1.01, 47.89], [-2.69, 1.01, 46.72], [-3.87, 3.01, 45.99], [-14.16, 3.01, 45.77], [-0.46, 1.0, 45.57], [-1.63, 3.0, 44.86], [-4.32, 3.02, 43.57], [-5.47, 1.01, 42.82], [-15.77, 1.01, 42.64], [-2.06, 3.01, 42.45], [-3.22, 1.0, 41.7], [-5.91, 1.02, 40.42], [-15.06, 1.01, 39.66], [-1.36, 3.01, 39.48], [-3.65, 1.01, 39.3], [-4.81, 3.0, 38.54], [-15.49, 1.02, 37.26], [-0.65, 3.01, 36.5], [-2.94, 1.01, 36.32], [-5.24, 3.01, 36.14], [-14.39, 3.0, 35.38], [-1.1, 3.0, 34.1], [-2.26, 0.98, 33.41], [-4.56, 2.97, 33.18], [-14.83, 3.05, 32.97], [-0.02, 1.1, 32.23], [-2.7, 1.04, 31.05], [-3.98, 2.9, 30.26], [-14.1, 3.06, 29.9], [-0.5, 1.24, 29.87], [-1.94, 3.05, 29.14], [-9.09, 5.01, 49.32], [-10.28, 3.01, 49.15], [-12.54, 5.01, 48.99], [-6.81, 5.01, 48.79], [-7.86, 3.01, 47.89], [-10.69, 3.01, 46.72], [-11.87, 5.01, 45.99], [-6.16, 5.01, 45.77], [-8.46, 3.0, 45.57], [-9.63, 5.0, 44.86], [-12.32, 5.02, 43.57], [-13.47, 3.01, 42.82], [-7.77, 3.01, 42.64], [-10.06, 5.01, 42.45], [-11.22, 3.0, 41.7], [-13.91, 3.02, 40.42], [-7.06, 3.01, 39.66], [-9.35, 5.01, 39.48], [-11.65, 3.01, 39.3], [-12.8, 5.0, 38.54], [-7.49, 3.02, 37.26], [-8.65, 5.01, 36.5], [-10.94, 3.01, 36.32], [-13.24, 5.01, 36.14], [-6.39, 5.0, 35.38], [-9.1, 5.01, 34.1], [-10.23, 3.01, 33.31], [-12.56, 5.04, 33.18], [-6.83, 4.96, 32.97], [-7.95, 2.96, 32.28], [-10.79, 3.1, 30.93], [-11.98, 5.11, 30.26], [-6.1, 4.95, 29.89], [-8.53, 2.9, 29.85], [-9.93, 4.96, 29.14]], "largest_force_eV_per_A": 0.037}, "notes_on_the_results": {"warnings": ["AlInP₂'s bare levels, and so the dipole, are those of its partly filled plane, and may be far from a real surface's. So may the line-up, where the crystals hardly bond."]}, "run_times": ["structure search with the learned potential PET-MAD and D3 (268 atoms): 495 s on 16 vCPUs (AMD EPYC).", "r²SCAN+rVV10 potentials and edges of a bulk crystal in our DFT code, 2 runs (4 to 5 atoms): 5 s each on 16 vCPUs (AMD EPYC).", "HSE06 band edges of a bulk crystal in our DFT code, 2 runs (4 to 5 atoms): 7 to 10 s each on 16 vCPUs (AMD EPYC, Intel Xeon).", "r²SCAN+rVV10 relaxation of a slab in our DFT code, 3 runs (128 to 268 atoms): 164 to 434 s each on 16 vCPUs (Intel Xeon).", "r²SCAN+rVV10 single point of a slab in our DFT code (268 atoms): 260 s on 60 vCPUs (Intel Xeon).", "r²SCAN+rVV10 single point of a slab in our DFT code, 2 runs (128 to 140 atoms): 69 to 536 s each on 16 vCPUs (AMD EPYC, Intel Xeon)."]}